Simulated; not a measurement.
{"film": "amorphous In–Ga–Zn oxide (In:Ga:Zn = 2:1:3)", "defect": "one F in place of an O", "series": "F atoms in place of O in amorphous In–Ga–Zn oxide (In:Ga:Zn = 2:1:3), from site to site", "method": "Plane-wave PAW DFT in our DFT code, at the one k-point (¼, ¼, ¼) and at the film's own fixed lattice. r²SCAN found the structures, with the middle of a smooth cutoff at 330 eV in the searches and then at 540 eV. HSE06, DD-PBE0 and HISS are single points at those structures, at 510 eV. DD-PBE0 has 1/ε∞ = 0.26 of exact exchange, by the film's calculated ε∞, and HISS is a double range-separated hybrid. An even number of electrons was relaxed without spin, and then tested for a lower magnetic state in r²SCAN, but not in the hybrids. \"HSE06, relaxed\" is no single point, but has each structure converged again in HSE06. At each charge DFT relaxed starting structures about the site. Where a first round of those gave a form of the wanted sort, with an even number of electrons, a learned potential proposed more. The lowest form of that sort was taken, which needn't be the lowest in the cell. Where hops were searched, it then settled, step by step, into any lower minimum that it reaches with its charge kept, either over less than 0.2 eV or, if that minimum is no hop away, by a way no higher than its lowest hop. The film wasn't annealed about it. At +1 it's the ion F⁻ at the chosen O's site, or within 2.5 Å of it. At −1, r²SCAN searched for a form that traps two further electrons on metals, of which one lies within 4.2 Å of that site or of the ion. Where there is none, or the level (+1/−1) lies over the conduction edge, it's a shallow donor as far as this search shows, and any such trap is at most metastable. Its starts had the ion at or beside its site, so that form and level are for an ion that has had no time to diffuse away. Parting into a neutral vacancy and a distant ion is often lower, and is estimated apart, where both were calculated. That adds the vacancy's formation energy to that of the added ion that is its cell's lowest in r²SCAN, with no interaction or barrier. Charge 0 wasn't searched, since all three traps of one electron that we tested gave it to the band in a larger cell. A hop moves the defect by over 1.5 Å, or changes which anions are bonded to each other. It keeps its charge all the way, and in r²SCAN has a barrier back of at least 0.15 eV. Ways on which the charge leaves for a band weren't aimed at, and don't count. A move of under 2.5 Å counts only if the ion both loses a metal and gains one. Changing places with an O was hardly searched. A hop may only cross the void that it's in, and leaving that can take several times as much, so the lowest doesn't show how mobile it is. Its hops were aimed at places between the film's atoms. Most leave its own site vacant, though an O may move in. Those by way of a second vacancy, which may be far lower, weren't searched. A hop's barrier is r²SCAN's highest saddle over the start, with no zero-point energy or correction for images. Where it has several, those within 0.1 eV of that one were tested too, and some lower ones, as where its prefactor is large. Its rate adds the waiting time over any of them that lengthens the wait by a quarter or more in some method. An untested one may still be the slowest. A rate is along that one way, and counts no time in any minimum but the start. A hop's end may fall further. A single hop may be undone, so these aren't the activation energies of diffusion. Climbing-image nudged elastic bands (NEBs) ran towards the likeliest neighbouring minima. A saddle was sought at each hump, and any that converged was relaxed down both sides, until saddles, or NEBs with no hump, joined the two ends, or a few rounds had run. The lowest hops found are given, with each sort of end in turn. Rates are from harmonic transition-state theory with quantum modes and no thermal expansion, times Skodje and Truhlar's tunnelling factor for a parabolic barrier. A prefactor is one saddle's rate divided by exp(−barrier/kT), so it includes the zero-point energy, which the barrier leaves out. Every method's rate has r²SCAN's prefactor, in which any other mode within 15 cm⁻¹ of zero counts as 15. The modes are the whole cell's, at the lower cutoff. Structures and charges are r²SCAN's. A way that was still unjoined after a few rounds of NEBs was dropped, unless those put it under every joined hop, in which case more were run. In, Ga and Zn count as bonded to O, F or N within 2.65, 2.35 and 2.5 Å, and to Cl within 0.35 more. Two anions are bonded within 2.1 Å, or 2.3 with Cl. A metal's count of O leaves out an added O₂. Its bond to O is broken or made if it passes that length by 0.15 Å on both sides.", "film's_making": "The film is modelled by 7 cubic, periodic and stoichiometric cells of 162 atoms, with no surface and no hydrogen of their own. A learned potential cooled each from a melt, at 10 K/ps from 1,900 to 700 K, at no pressure. 3 more of this film's cells were dropped for beginning to crystallise. r²SCAN relaxed the cells to zero pressure, though a cube keeps a shear stress of about 1 GPa, and aged them: it put a vacancy (neutral, and +2) or a proton at each O, or a hydride beside each metal atom, relaxed, undid that and relaxed again, and kept any form that was over 0.04 eV lower with no O–O or metal–metal bond. A wider search can still find lower ones. A sputtered or ALD film isn't made so, and its structure may differ.", "known_errors": "At 14 sites of seven such defects in two compositions, r²SCAN's search was repeated with about twice the starts and paths. Two, of F and Cl in an O's place, found lower starts and hadn't ended. Of the others' 14 lowest barriers, eight stayed within 0.05 eV, and six fell, by 3 to 23%, so a lower hop is often missed. Converged again in cells four times as large, in r²SCAN at the lower cutoff, 13 barriers moved by 0.06 eV (root mean square; 4% of their mean), and one of them by about 20%. Another, which moves 26 atoms, didn't converge there. At the same structures, 94 r²SCAN barriers, none of them O₂'s, differed in VASP by 0.05 eV (root mean square; 4% of their mean), and the oxide ion's by 9%. Against the RPA at the same structures, 131 barriers of F, Cl, N₂ and the oxide ion differed by 8% in r²SCAN, 4% in HSE06, 5% in DD-PBE0 and 14% in HISS (root mean squares, over their mean of 1.3 eV). These defects' prefactors weren't tested, and nor was the harmonic approximation.", "lab_check": "We know of no measured barrier or rate that is surely this defect's, so these values are unchecked.", "cell": {"atoms": "In24 Ga12 Zn36 O90", "side_Å": 12.63, "film's_density_g/cm³": 6.06}, "site": "cell 4, site 109 (GaZn3), an O that was chosen at random, apart from its cell's others", "charges": [{"charge": "+1", "start": {"it_is": "a fluoride ion", "its_anions": [{"atom": "F", "its_metals_(and_how_many_O_each_has)": "Zn at 2.00 Å (3 O), Zn at 2.07 Å (3 O), Zn at 2.19 Å (4 O)", "Bader_charge_e": -0.79}]}, "search": "18 relaxations at neighbouring places, 11 NEBs and 12 saddles, some of which may be the same", "hops": [{"hop": "F moves to another place", "its_move_Å": 3.17, "its_metals": {"kept": "Zn", "lost": "Zn2", "gained": "In2"}, "from_its_site_at_the_start_and_the_end_Å": [0.3, 3.2], "an_O_ends_within_1_Å_of_where_it_was": false, "saddles_on_the_way": 1, "film's_change": {"furthest_move": "F by 3.17 Å", "move_over_0.5_Å": "1 F, 2 O and 2 Zn", "bonds_broken": "1 Zn–O", "bonds_made": "1 Zn–O"}, "saddle": {"its_unstable_mode_moves_most": "F", "its_anions": [{"atom": "F", "its_metals_(and_how_many_O_each_has)": "Zn at 1.92 Å (3 O), Zn at 1.92 Å (3 O)", "Bader_charge_e": -0.79}], "atoms_within_3.5_Å_of_the_moving_F_xyz": "F 0.00 0.00 0.00; Zn 0.88 -0.56 -1.61; Zn -1.46 -0.69 1.05; O -1.18 1.01 2.05; O 1.76 -1.89 -0.47; O 1.26 1.33 -1.99; O -1.19 2.49 -0.74; O -1.07 -2.59 0.82; In 2.75 -0.95 1.11; Ga -1.72 2.44 1.00; O 1.23 2.83 1.08; In 0.69 1.69 2.78; In 0.83 3.09 -1.03; Zn 0.76 -3.17 0.88; O -3.34 -0.71 0.63", "imaginary_wavenumber_cm⁻¹": 94}, "end": {"it_is": "a fluoride ion", "its_anions": [{"atom": "F", "its_metals_(and_how_many_O_each_has)": "Zn at 2.18 Å (3 O), In at 2.18 Å (5 O), In at 2.36 Å (6 O)", "Bader_charge_e": -0.81}]}, "end_over_the_start_eV": {"r²SCAN": 0.91, "HSE06": 1.02, "DD-PBE0": 1.02, "HISS": 1.13, "HSE06, relaxed": 1.02}, "barrier_eV": {"r²SCAN": 1.13, "HSE06": 1.16, "DD-PBE0": 1.16, "HISS": 1.24, "HSE06, relaxed": 1.16}, "barrier's_range_across_methods": {"eV": 0.11, "percent_of_their_mean": 9}, "zero-point_change_eV": 0.01, "rates": {"100 °C": {"prefactor_THz": 0.85, "log10_of_the_rate_per_second": {"r²SCAN": -3.3, "HSE06": -3.7, "DD-PBE0": -3.7, "HISS": -4.8, "HSE06, relaxed": -3.7}, "range_in_decades": 1.4}, "250 °C": {"prefactor_THz": 0.87, "log10_of_the_rate_per_second": {"r²SCAN": 1.0, "HSE06": 0.8, "DD-PBE0": 0.8, "HISS": 0.0, "HSE06, relaxed": 0.8}, "range_in_decades": 1.0}, "400 °C": {"prefactor_THz": 0.88, "log10_of_the_rate_per_second": {"r²SCAN": 3.5, "HSE06": 3.3, "DD-PBE0": 3.3, "HISS": 2.7, "HSE06, relaxed": 3.3}, "range_in_decades": 0.8}}}], "barriers_of_the_other_hops_that_were_found,_in_r²SCAN_at_the_lower_cutoff_eV": [1.96, 2.3, 2.59]}], "note_on_the_runs": "A run of rough relaxations has up to four, with the time of all and the steps of the longest.", "run_times": ["rough r²SCAN relaxations of a search, in our DFT code, 5 runs (162 atoms): 360 to 851 s each on 4 vCPUs (AMD EPYC, AMD EPYC 9755, Intel Xeon).", "rough r²SCAN bands, with their saddles and descents, in our DFT code, 11 runs (162 atoms): 281 to 4,886 s each on 4 vCPUs (AMD EPYC, Intel Xeon).", "r²SCAN saddle search and single point, in our DFT code (162 atoms): 370 s on 8 vCPUs (Intel Xeon).", "single points in HSE06, DD-PBE0, HISS, with the search for lower states, in our DFT code, 2 runs (162 atoms): 38 to 43 s each on one H100.", "HSE06 saddle search and single point, in our DFT code (162 atoms): 28 s on one H100.", "r²SCAN relaxation and single point, in our DFT code (162 atoms): 276 s on 8 vCPUs (Intel Xeon 6975P-C).", "HSE06 relaxation and single point, in our DFT code (162 atoms): 24 s on one H100.", "the whole cell's rough r²SCAN force constants, by finite differences, in our DFT code, 2 runs (162 atoms): 193 to 208 s each on one H100."]}